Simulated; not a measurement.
{"formula": "RaCN2", "space_group": "R-3m", "property": "band gap", "method": {"name": "HSE06, without phonons or spin–orbit coupling, but for the values that name the coupling", "program": "dft", "known_error": "In our tests on 150 semiconductors to which it gave 1 to 4 eV, HSE06 missed the measured gap by 0.3 eV on average, and was up to about 1 eV too narrow in ionic ones."}, "notes": ["The change that spin–orbit coupling makes to the gap is from HSE06 made self-consistent with it.", "In our tests on 16 gaps under 4 eV, HSE06 with the coupling was 0.2 eV narrower than measured on average, and it can be 1 eV narrower in an ionic crystal.", "Coordinates of k are in the reciprocal axes of the conventional cell.", "The remaining notes are on the crystal's structure and ground state.", "Nearly all the compounds of Ra from which the hull is built are copies of like elements' compounds, so a missing competing phase is likelier than usual."], "caution": "The crystal's structure or ground state is in some doubt; see the notes after the results.", "structure": {"cell": {"a": 4.453, "c": 15.469}, "sites": [["Ra", "3a", 0, 0, 0], ["C", "3b", 0, 0, 0.5], ["N", "6c", 0, 0, 0.4203]], "relaxed_in": "r²SCAN", "starting_structure": "a guess, made by putting other elements into another crystal's structure, with its cell estimated from like compounds, by learned potentials and a fit to DFT's volumes"}, "values": {"band_gap_eV": 3.59, "gap_type": "indirect", "valence_top_at": "zone-boundary point k = (0.5, 0, 0.5)", "conduction_bottom_at": "Γ", "least_direct_gap_eV": 4.65, "least_direct_gap_at": "Γ", "band_gap_with_spin_orbit_eV": 3.45, "least_direct_gap_with_spin_orbit_eV": 4.65}, "ground_state": {"method": "r²SCAN", "program": "dft", "energy_above_hull_meV_per_atom": 13, "band_gap_eV": 2.78, "band_gap_with_spin_orbit_eV": 2.66, "magnetic_order": "none"}, "notes_on_the_results": {"notes": ["The remaining notes are on the crystal's structure and ground state.", "The crystal lies 13 meV per atom above another structure of this formula, one built by analogy with a form of SrCN₂, in space group Pnma."]}, "run_times": {"this_property": ["HSE06 single point with band energies, 2 runs (4 atoms): 8 s (50 k-points, bands at 1 k-point) and 12 s (100 k-points, bands at 3 k-points) on 16 vCPUs (Intel Xeon).", "HSE06+SOC single point with band energies (4 atoms, 50 k-points, bands at 1 k-point): 2.4 min on 16 vCPUs (Intel Xeon).", "Together these used 43 vCPU-minutes."]}}